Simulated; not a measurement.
{"material": "C2/m Al₂O₃(100) on Pnma LaYO₃(100)", "family": "junctions of semiconductors and insulators", "design": {"substrate": "LaYO3", "film": "Al2O3 C2/m", "fit": 1}, "method": "One abrupt interface between two stoichiometric slabs in vacuum, at 0 K, with the film strained to the substrate. Indices are on the axes of each space group's standard setting. Each crystal was relaxed beforehand in r²SCAN+rVV10 in VASP. The learned potential PET-MAD ranked its faces and endings, and with D3 chose the arrangement, and but for magnetic metals and some other magnets set the film's thinning and inner displacements and each slab's far face, which DFT holds as they are. r²SCAN+rVV10 in our DFT code (PAW, 480 eV, dipole correction) relaxed up to 6 Å on each side of the interface, and the same atoms of each slab alone, for up to three pairs of endings. The values are those of the pair with the highest work of separation less the cost of its two cuts, which is the potential's less what the bare slabs gain in DFT. Band edges are those of the unstrained bulk crystals in HSE06, plus any spin–orbit shift from r²SCAN in VASP, lined up by the atoms' potentials in each slab's middle, and followed to the interface along any field there.", "check_against_measurements": {"summary": "The valence offsets were compared with published measurements on 103 pairs, whatever face was measured, and the conduction offsets on 40, many of them derived from measured gaps. They were 0.91 and 0.93 eV off (root mean square). Half of the valence offsets were within 0.38 eV, but 19 missed by over 1 eV, and the worst by 3.9 eV. Sorted afterwards, those with a face that is said to be made neutral by a partly filled plane, or with a warning of a field, did no better than predicting no change, and those with a gap of over 6 eV were about 1.2 eV off. The work and the dipole are unchecked. About a fifth of the library was added after this comparison: most of its magnets, ordered alloys and semimetals, every crystal of over 24 atoms, and those with Pr, Nd or a noble gas.", "properties": {"valence offset": {"bar": "missed, with a mean error in a change of 0.92 eV, against a bar of 0.35 and 1.76 for predicting no change", "least_change_taken_as_resolved": "0.95 eV"}, "conduction offset": {"bar": "missed, with a mean error in a change of 0.70 eV, against a bar of 0.35 and 1.42 for predicting no change", "least_change_taken_as_resolved": "0.95 eV"}}}, "known_limit": "Our DFT code often warns that a k-mesh, which is shifted off Γ, lacks the crystal's symmetry. For 107 bulk crystals with that warning, the HSE06 gaps were within 0.1 eV of VASP's. Its effect on the slabs is untested.", "warnings": ["Nothing tests how far the two crystals would react in time, or whether this interface could be grown. Other faces, endings or oxygen contents can give very different values."], "substrate": {"formula": "LaYO3", "space_group": "Pnma", "lattice_lengths_A": [6.075, 8.487, 5.868], "face": "(100)", "cells_in_the_ending": 1, "outer_planes_before_relaxing": "O₂, LaO at 0.8 Å, Y₂ at 1.2 Å, LaO at 1.5 Å", "on_the_relaxed_bare_face": "each element's outermost atom lies at a depth of 0.0 Å for O, 0.6 Å for La and 0.8 Å for Y", "hse06_gap_eV": 6.36, "r2scan_rvv10_gap_without_spin_orbit_coupling_eV": 4.99, "spin_orbit_coupling_included": true, "bare_ionisation_energy_eV": 6.52, "bare_electron_affinity_eV": 0.17}, "film": {"formula": "Al2O3", "space_group": "C2/m", "lattice_lengths_A": [11.754, 2.903, 5.61], "face": "(100)", "cells_in_the_ending": 1, "outer_planes_before_relaxing": "AlO₂, Al at 0.9 Å, O₂ at 2.0 Å", "on_the_relaxed_bare_face": "each element's outermost atom lies at a depth of 0.0 Å for O and 0.3 Å for Al", "note": "The lattice lengths are the unstrained crystal's, and the bare levels the strained film's.", "hse06_gap_eV": 6.64, "r2scan_rvv10_gap_without_spin_orbit_coupling_eV": 5.57, "spin_orbit_coupling_included": false, "bare_ionisation_energy_eV": 7.98, "bare_electron_affinity_eV": 1.34}, "fit": "3 cells of Al₂O₃(100) on 1 of LaYO₃(100), with [001] along [001], in 49.8 Å² and 180 atoms; the film is strained by +4.6% and −2.5% in the plane and −1.7% along its normal", "values": {"valence_offset_eV": -0.52, "conduction_offset_eV": -0.24, "work_of_separation_J_per_m2": 1.28, "shortest_distance_across_A": 1.85, "interface_dipole_eV": 0.94, "alignment": "staggered (type II), with the lower conduction edge in Al₂O₃ and the higher valence edge in LaYO₃"}, "standard_errors": {}, "definitions": {"valence_offset_eV": "The film's valence edge less the substrate's.", "conduction_offset_eV": "The film's conduction edge less the substrate's.", "work_of_separation_J_per_m2": "The energy to part the interface into two relaxed slabs, with the film still strained.", "shortest_distance_across_A": "The shortest distance between an atom of the substrate and one of the film.", "interface_dipole_eV": "How far joining raises the film's levels against the substrate's, from where a common vacuum level puts them."}, "search": ["the learned potential PET-MAD, with D3's dispersion, relaxed 32 placings, and has a work of separation of 1.33 J/m² for this one", "LaYO₃ ends, before relaxing and in one cell of its face, in O₂, LaO at 0.8 Å, Y₂ at 1.2 Å, LaO at 1.5 Å", "Al₂O₃ ends, before relaxing and in one cell of its face, in AlO₂, Al at 0.9 Å, O₂ at 2.0 Å"], "other_endings": [], "bonding": "shortest distance across 1.85 Å (Al–O, the film's atom first); contacts within 1.17 times their covalent radii and 0.7 Å of both atoms' shortest: Al–O 4.0 per nm² at 1.85 Å, O–Y 4.0 per nm² at 2.76 Å, O–La 6.0 per nm² at 2.89–3.03 Å, Al–La 2.0 per nm² at 3.15 Å", "structure": {"cell_A": [[5.868, 0.0, 0.0], [0.0, 8.487, 0.0], [0.0, 0.0, 53.76]], "symbols": "O O O La Y Y La O O O O O O La Y Y La O O O O O O La Y Y La O O O O O O La Y Y La O O O O O O La Y Y La O O O O O O La Y Y La O O O O O Al Al O O Al Al O O O O Al Al O O Al Al O O O O Al Al O O Al Al O O O O Al Al O O Al Al O O O O Al Al O O Al Al O O O O Al Al O O Al Al O O O O Al Al O O Al Al O O O O Al Al O O Al Al O O O O Al Al O O Al Al O O O O Al Al O O Al Al O O O O Al Al O O Al Al O O O O Al Al O O Al Al O O", "substrate_atoms": 60, "positions_from_the_learned_potential_A": [[5.12, 4.11, 7.24], [5.12, 0.13, 7.23], [2.28, 2.12, 7.7], [5.82, 6.36, 7.89], [3.1, 0.1, 8.1], [3.1, 4.14, 8.1], [0.06, 2.12, 8.19], [3.57, 6.36, 8.31], [1.27, 4.88, 9.26], [1.27, 7.86, 9.26], [4.01, 3.69, 9.97], [4.01, 0.55, 9.97], [0.77, 2.12, 10.65], [2.8, 6.37, 10.73], [0.03, 0.01, 11.05], [0.03, 4.23, 11.05], [3.02, 2.12, 11.41], [5.15, 6.37, 11.35], [1.81, 4.83, 12.25], [1.81, 7.9, 12.25], [4.74, 3.66, 12.94], [4.74, 0.59, 12.94], [2.17, 2.12, 13.75], [0.09, 6.37, 13.81], [2.93, 0.0, 14.11], [2.93, 4.24, 14.11], [5.77, 2.12, 14.42], [3.7, 6.37, 14.48], [1.13, 4.83, 15.29], [1.13, 7.9, 15.29], [4.06, 3.66, 15.97], [4.06, 0.59, 15.97], [0.76, 2.12, 16.79], [2.84, 6.37, 16.85], [0.0, 0.0, 17.15], [0.0, 4.24, 17.15], [3.03, 2.12, 17.45], [5.1, 6.37, 17.51], [1.81, 4.83, 18.33], [1.81, 7.9, 18.33], [4.74, 3.66, 19.01], [4.74, 0.59, 19.01], [2.19, 2.12, 19.85], [0.07, 6.36, 19.93], [2.93, 0.01, 20.17], [2.93, 4.23, 20.17], [5.76, 2.12, 20.52], [3.64, 6.36, 20.45], [1.07, 4.72, 21.32], [1.06, 8.02, 21.31], [4.1, 3.62, 22.06], [4.1, 0.62, 22.06], [0.69, 2.12, 22.88], [2.94, 6.36, 22.83], [0.07, 8.41, 23.24], [0.07, 4.32, 23.25], [2.9, 2.12, 23.36], [5.18, 6.36, 23.16], [2.04, 4.65, 24.05], [2.04, 8.07, 24.05], [1.53, 2.11, 46.53], [4.87, 2.11, 46.51], [0.27, 0.7, 46.26], [3.2, 2.11, 45.77], [3.19, 0.7, 44.73], [0.29, 0.7, 44.44], [0.25, 2.11, 43.44], [3.27, 0.7, 42.87], [4.5, 2.11, 42.73], [1.89, 2.11, 42.67], [3.11, 0.7, 40.93], [0.48, 3.53, 40.85], [1.72, 2.12, 40.76], [4.73, 0.71, 40.1], [4.68, 2.12, 39.09], [1.82, 2.11, 38.92], [1.77, 0.7, 37.9], [4.78, 2.11, 37.24], [0.15, 0.7, 37.16], [3.39, 3.54, 37.08], [4.6, 2.11, 35.32], [1.97, 2.12, 35.24], [3.21, 0.7, 35.16], [0.35, 2.12, 34.5], [0.3, 0.71, 33.49], [3.31, 0.7, 33.31], [3.26, 2.11, 32.3], [0.4, 0.7, 31.64], [1.64, 2.11, 31.55], [4.88, 2.12, 31.47], [0.22, 0.68, 29.73], [3.48, 3.55, 29.66], [4.71, 2.12, 29.59], [1.85, 0.66, 28.95], [1.77, 2.12, 28.01], [4.82, 2.12, 27.76], [4.74, 3.51, 26.73], [1.7, 2.12, 26.26], [3.12, 3.4, 25.93], [0.43, 3.48, 25.8], [1.53, 4.94, 46.53], [4.87, 4.94, 46.51], [0.27, 3.53, 46.26], [3.2, 4.94, 45.77], [3.19, 3.53, 44.73], [0.29, 3.53, 44.44], [0.25, 4.94, 43.44], [3.27, 3.53, 42.87], [4.5, 4.94, 42.73], [1.89, 4.94, 42.67], [3.11, 3.53, 40.93], [0.48, 6.36, 40.85], [1.72, 4.95, 40.76], [4.73, 3.54, 40.1], [4.68, 4.95, 39.09], [1.82, 4.94, 38.92], [1.77, 3.52, 37.9], [4.78, 4.94, 37.24], [0.15, 3.53, 37.16], [3.39, 6.36, 37.08], [4.6, 4.94, 35.32], [1.97, 4.95, 35.24], [3.21, 3.53, 35.16], [0.35, 4.95, 34.5], [0.3, 3.54, 33.49], [3.31, 3.52, 33.31], [3.26, 4.94, 32.3], [0.4, 3.53, 31.64], [1.64, 4.94, 31.55], [4.88, 4.95, 31.47], [0.22, 3.55, 29.73], [3.46, 6.36, 29.61], [4.71, 4.96, 29.55], [1.85, 3.58, 28.95], [1.84, 4.91, 27.81], [4.81, 4.95, 27.68], [4.87, 6.36, 26.65], [1.93, 4.95, 25.88], [3.26, 6.36, 25.83], [0.61, 6.36, 25.84], [1.53, 7.77, 46.53], [4.87, 7.77, 46.51], [0.27, 6.36, 46.26], [3.2, 7.77, 45.77], [3.19, 6.36, 44.73], [0.29, 6.36, 44.44], [0.25, 7.77, 43.44], [3.27, 6.36, 42.87], [4.5, 7.77, 42.73], [1.89, 7.77, 42.67], [3.11, 6.36, 40.93], [0.48, 0.7, 40.85], [1.72, 7.77, 40.76], [4.73, 6.37, 40.1], [4.68, 7.78, 39.09], [1.82, 7.77, 38.92], [1.77, 6.35, 37.9], [4.78, 7.77, 37.24], [0.15, 6.36, 37.16], [3.39, 0.71, 37.08], [4.6, 7.77, 35.32], [1.97, 7.78, 35.24], [3.21, 6.36, 35.16], [0.35, 7.78, 34.5], [0.3, 6.36, 33.49], [3.31, 6.35, 33.31], [3.26, 7.77, 32.3], [0.4, 6.36, 31.64], [1.64, 7.77, 31.55], [4.88, 7.78, 31.47], [0.25, 6.36, 29.69], [3.48, 0.69, 29.66], [4.71, 7.76, 29.55], [1.86, 6.36, 28.79], [1.84, 7.81, 27.82], [4.81, 7.77, 27.68], [4.74, 0.72, 26.73], [1.93, 7.77, 25.87], [3.12, 0.83, 25.93], [0.43, 0.76, 25.8]], "relaxed_positions_A": [[5.12, 4.11, 7.24], [5.12, 0.13, 7.23], [2.28, 2.12, 7.7], [5.82, 6.36, 7.89], [3.1, 0.1, 8.1], [3.1, 4.14, 8.1], [0.06, 2.12, 8.19], [3.57, 6.36, 8.31], [1.27, 4.88, 9.26], [1.27, 7.86, 9.26], [4.01, 3.69, 9.97], [4.01, 0.55, 9.97], [0.77, 2.12, 10.65], [2.8, 6.37, 10.73], [0.03, 0.01, 11.05], [0.03, 4.23, 11.05], [3.02, 2.12, 11.41], [5.15, 6.37, 11.35], [1.81, 4.83, 12.25], [1.81, 7.9, 12.25], [4.74, 3.66, 12.94], [4.74, 0.59, 12.94], [2.17, 2.12, 13.75], [0.09, 6.37, 13.81], [2.93, 0.0, 14.11], [2.93, 4.24, 14.11], [5.77, 2.12, 14.42], [3.7, 6.37, 14.48], [1.13, 4.83, 15.29], [1.13, 7.9, 15.29], [4.06, 3.66, 15.97], [4.06, 0.59, 15.97], [0.76, 2.12, 16.79], [2.84, 6.37, 16.85], [0.0, 0.0, 17.15], [0.0, 4.24, 17.15], [3.03, 2.12, 17.45], [5.1, 6.37, 17.51], [1.81, 4.83, 18.33], [1.81, 7.9, 18.33], [4.74, 3.66, 19.01], [4.74, 0.59, 19.01], [2.19, 2.12, 19.87], [0.07, 6.37, 19.91], [2.93, 0.01, 20.16], [2.93, 4.24, 20.16], [5.77, 2.12, 20.52], [3.64, 6.37, 20.45], [1.07, 4.72, 21.32], [1.07, 8.01, 21.32], [4.11, 3.63, 22.06], [4.11, 0.61, 22.06], [0.69, 2.12, 22.91], [2.94, 6.36, 22.84], [0.07, 8.4, 23.24], [0.07, 4.32, 23.24], [2.91, 2.12, 23.37], [5.18, 6.36, 23.19], [2.04, 4.65, 24.06], [2.04, 8.07, 24.06], [1.54, 2.11, 46.55], [4.88, 2.11, 46.54], [0.28, 0.7, 46.28], [3.21, 2.11, 45.79], [3.2, 0.7, 44.75], [0.3, 0.7, 44.47], [0.26, 2.11, 43.46], [3.28, 0.7, 42.89], [4.5, 2.11, 42.75], [1.9, 2.11, 42.7], [3.11, 0.7, 40.95], [0.49, 3.53, 40.87], [1.73, 2.12, 40.78], [4.74, 0.71, 40.12], [4.68, 2.12, 39.11], [1.83, 2.11, 38.94], [1.78, 0.7, 37.93], [4.78, 2.11, 37.26], [0.15, 0.7, 37.18], [3.4, 3.54, 37.1], [4.6, 2.11, 35.35], [1.98, 2.12, 35.27], [3.22, 0.7, 35.18], [0.36, 2.12, 34.52], [0.31, 0.71, 33.51], [3.32, 0.7, 33.34], [3.27, 2.11, 32.32], [0.41, 0.7, 31.66], [1.65, 2.11, 31.58], [4.89, 2.12, 31.5], [0.22, 0.69, 29.75], [3.49, 3.54, 29.69], [4.72, 2.12, 29.6], [1.86, 0.66, 28.97], [1.78, 2.12, 28.04], [4.82, 2.12, 27.78], [4.75, 3.51, 26.75], [1.72, 2.12, 26.29], [3.13, 3.4, 25.95], [0.46, 3.48, 25.84], [1.54, 4.94, 46.55], [4.88, 4.94, 46.54], [0.28, 3.53, 46.28], [3.21, 4.94, 45.79], [3.2, 3.53, 44.75], [0.3, 3.53, 44.47], [0.26, 4.94, 43.46], [3.28, 3.53, 42.89], [4.5, 4.94, 42.75], [1.9, 4.94, 42.7], [3.11, 3.53, 40.95], [0.49, 6.36, 40.87], [1.73, 4.95, 40.78], [4.74, 3.54, 40.12], [4.68, 4.95, 39.11], [1.83, 4.94, 38.94], [1.78, 3.52, 37.93], [4.78, 4.94, 37.26], [0.15, 3.53, 37.18], [3.4, 6.36, 37.1], [4.6, 4.94, 35.35], [1.98, 4.95, 35.27], [3.22, 3.53, 35.18], [0.36, 4.95, 34.52], [0.31, 3.54, 33.51], [3.32, 3.52, 33.34], [3.27, 4.94, 32.32], [0.41, 3.53, 31.66], [1.65, 4.94, 31.58], [4.89, 4.95, 31.5], [0.22, 3.55, 29.75], [3.47, 6.36, 29.64], [4.72, 4.96, 29.56], [1.86, 3.58, 28.97], [1.85, 4.91, 27.84], [4.82, 4.95, 27.71], [4.88, 6.36, 26.66], [1.94, 4.94, 25.89], [3.26, 6.36, 25.85], [0.62, 6.36, 25.87], [1.54, 7.77, 46.55], [4.88, 7.77, 46.54], [0.28, 6.36, 46.28], [3.21, 7.77, 45.79], [3.2, 6.36, 44.75], [0.3, 6.36, 44.47], [0.26, 7.77, 43.46], [3.28, 6.36, 42.89], [4.5, 7.77, 42.75], [1.9, 7.77, 42.7], [3.11, 6.36, 40.95], [0.49, 0.7, 40.87], [1.73, 7.77, 40.78], [4.74, 6.37, 40.12], [4.68, 7.78, 39.11], [1.83, 7.77, 38.94], [1.78, 6.35, 37.93], [4.78, 7.77, 37.26], [0.15, 6.36, 37.18], [3.4, 0.71, 37.1], [4.6, 7.77, 35.35], [1.98, 7.78, 35.27], [3.22, 6.36, 35.18], [0.36, 7.78, 34.52], [0.31, 6.36, 33.51], [3.32, 6.35, 33.34], [3.27, 7.77, 32.32], [0.41, 6.36, 31.66], [1.65, 7.77, 31.58], [4.89, 7.78, 31.5], [0.25, 6.36, 29.71], [3.49, 0.69, 29.69], [4.72, 7.77, 29.56], [1.87, 6.36, 28.81], [1.85, 7.81, 27.84], [4.82, 7.77, 27.71], [4.75, 0.72, 26.75], [1.94, 7.78, 25.89], [3.13, 0.83, 25.95], [0.46, 0.76, 25.84]], "largest_force_eV_per_A": 0.024}, "run_times": ["structure search with the learned potential PET-MAD and D3 (180 atoms): 657 s on 16 vCPUs (AMD EPYC).", "r²SCAN+rVV10 potentials and edges of a bulk crystal in our DFT code, 2 runs (10 to 20 atoms): 5 to 8 s each on 16 vCPUs (AMD EPYC, Intel Xeon).", "HSE06 band edges of a bulk crystal in our DFT code (20 atoms): 29 s on 60 vCPUs (AMD EPYC).", "HSE06 band edges of a bulk crystal in our DFT code (10 atoms): 27 s on 16 vCPUs (Intel Xeon).", "r²SCAN+rVV10 relaxation of a slab in our DFT code, 3 runs (60 to 180 atoms): 63 to 421 s each on 16 vCPUs (AMD EPYC).", "r²SCAN+rVV10 single point of a slab in our DFT code, 3 runs (60 to 180 atoms): 45 to 217 s each on 16 vCPUs (AMD EPYC)."]}